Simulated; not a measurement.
{"formula": "LiCr2Se4", "space_group": "P2/m", "property": "magnetic ground state among collinear orders", "method": {"name": "r²SCAN", "program": "dft", "known_error": "On metals of V to Ni other than oxides and halides in our tests, it told rightly whether a magnet has a net moment or is an antiferromagnet in 82 of 96, made strong magnets' net moments 14% too large on average, and gave moments to 13 of 22 that have no magnetic order. Its competing phases and elements may have used any of our builds. Put on one zero, their energies agreed within 0.13 meV per atom in nine of ten, but about one magnetic run in fifty ended in another state."}, "notes": ["The moments are spins alone, and a site's is that within a sphere whose radius is about 0.4 of its atom's shortest bond.", "A label such as Cr1 counts that element's sites, in the structure's order.", "The polarisation is averaged over about 0.1 eV.", "Moments that are too large can reverse the polarisation's sign, as they do in iron.", "In our tests r²SCAN made most magnetic metals' net moments too large, a few by over half. A weak moment can be several times too large, and even a large one may not be real.", "Without a U, r²SCAN can turn an insulating sulfide or selenide with moments into a metal, as r²SCAN did GaV₄S₈ in our tests, though most such metals had no gap in HSE06 either."], "caution": "Some of these results are doubtful; see the notes after them.", "structure": {"cell": {"a": 6.213, "b": 3.603, "c": 6.328, "beta": 90.14}, "sites": [["Li", "1a", 0, 0, 0], ["Cr", "1c", 0, 0, 0.5], ["Cr", "1h", 0.5, 0.5, 0.5], ["Se", "2m", 0.3344, 0, 0.274], ["Se", "2n", 0.1674, 0.5, 0.7269]], "relaxed_in": "r²SCAN", "starting_structure": "a guess, made by putting other elements into another crystal's structure, and relaxing or resizing it with learned potentials"}, "values": {"magnetic_order": "ferromagnetic", "kind_of_order_is_decided_in_this_method": true, "net_moment_μB_per_formula_unit": 5.17, "magnetisation_T": 0.43, "site_moments_μB": {"Cr1": 2.84, "Cr2": 2.83, "Se1": -0.2, "Se2": -0.18}, "spin_polarisation_at_fermi_level_percent": 66, "list_of_orders": [{"order": "parallel spins", "energy_meV_per_magnetic_atom": 0}, {"order": "spins opposed in none of the Cr1–Cr2 pairs at 3.59 Å, none of the Cr2–Cr2 pairs at 3.60 Å and all of the Cr1–Cr1 pairs at 6.33 Å", "energy_meV_per_magnetic_atom": 12.9}, {"order": "spins opposed in half of the Cr1–Cr2 pairs at 3.59 Å, none of the Cr2–Cr2 pairs at 3.60 Å and none of the Cr1–Cr1 pairs at 6.33 Å", "energy_meV_per_magnetic_atom": 43}, {"order": "spins opposed in all of the Cr1–Cr2 pairs at 3.59 Å, none of the Cr2–Cr2 pairs at 3.60 Å and all of the Cr1–Cr1 pairs at 6.33 Å", "energy_meV_per_magnetic_atom": 70}]}, "ground_state": {"method": "r²SCAN", "program": "dft", "energy_above_hull_meV_per_atom": 21}, "notes_on_the_results": {"notes": ["By their coarse meshes of k-points, the list's energies can be several meV off.", "This is the lowest state found from 13 collinear starts. The list's distances and energies, per Cr, are from rougher runs with fewer k-points, on the structure relaxed from parallel spins. With the two compared states relaxed and with the full k-points, the best other state lies 11.5 meV per Cr higher. The list leaves out further states, from +50 up."]}}